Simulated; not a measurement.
{"material": "Fddd TiSi₂(001) on I4mm Pb₂ZrTiO₆(110) [perovskite (100)]", "family": "metals on semiconductors and insulators", "design": {"substrate": "Pb2ZrTiO6", "film": "TiSi2", "fit": 1}, "method": "One abrupt interface between two stoichiometric slabs in vacuum, at 0 K, with the film strained to the substrate. Indices are on the axes of each space group's standard setting. Each crystal was relaxed beforehand in r²SCAN+rVV10 in VASP. The learned potential PET-MAD ranked its faces and endings, and with D3 chose the arrangement, and but for magnetic metals and some other magnets set the film's thinning and inner displacements and each slab's far face, which DFT holds as they are. r²SCAN+rVV10 in our DFT code (PAW, 480 eV, dipole correction) relaxed up to 6 Å on each side of the interface, and the same atoms of each slab alone, for up to three pairs of endings. The values are those of the pair with the highest work of separation less the cost of its two cuts, which is the potential's less what the bare slabs gain in DFT. Band edges are those of the unstrained bulk crystals in HSE06, plus any spin–orbit shift, lined up by the atoms' potentials in each slab's middle, and followed to the interface along any field there. The spin–orbit shifts of Pb₂ZrTiO₆ are HSE06's own, on that build. They're how far the whole zone's edges move, against the mean potential, when the coupling is turned on.", "check_against_measurements": {"summary": "The barriers were compared with published measurements on 249 pairs, whatever face was measured and with a pair's two barriers related by its measured gap, and were 0.45 eV off for electrons and 0.53 for holes (root mean square), with the largest misses on wide gaps. Their differences between two substrates under one metal beat predicting none, though for electrons only narrowly without the gaps of over 5 eV, but those between two metals on one substrate didn't: they were 0.44 eV off against 0.38, though 70% of those measured at 0.2 eV or more had the right sign. The works were compared with those of 62 pairs, mostly from liquid drops on ceramics or glass and then raised by 28% (the median by which the solid metals' calculated surface energies exceed their liquids' measured surface tensions), and were 0.76 J/m² too high on average, most of all on nitrides, SiC and diamond, and their differences were worse than predicting none (1.04 against 0.54 J/m²). The dipole is unchecked. Where two metals' barriers were calculated to differ by 0.65 eV or more, the measured difference was typically a third of that, so a ranking of metals is the calculation's, and may not hold in real contacts. The 25 electron barriers that were calculated at 0.6 eV or less, with 1.5 eV or more for holes, were 0.5 eV too low on average. About a fifth of the library was added after this comparison: most of its magnets, ordered alloys and semimetals, every crystal of over 24 atoms, and those with Pr, Nd or a noble gas. Eleven electron barriers with those metals, seven of them Cr's, were then 0.77 eV off, or 0.43 without Cr on BN, which was 2.2 eV too low. Three more were stopped unfinished.", "properties": {"electron barrier": {"bar": "missed, with an error in a change of substrate of 0.63 eV, against a bar of 0.40 and 1.31 for predicting no change", "least_change_taken_as_resolved": "0.65 eV"}, "hole barrier": {"bar": "missed, with an error in a change of substrate of 0.80 eV, against a bar of 0.40 and 1.71 for predicting no change", "least_change_taken_as_resolved": "0.8 eV"}}, "failed": {"a barrier's change between two metals on one substrate": "an error of 0.44 eV, against a bar of 0.40 and 0.38 for predicting no change", "work of separation": "an error in a change of 1.04 J/m², against a bar of 0.45 and 0.54 for predicting no change"}}, "known_limit": "Against measurements of liquid metals on crystals with a gap, this method's works of separation did worse than predicting no change. They are those of ideal, clean faces, and can be many times the measured ones, above all on diamond, SiC and nitrides. Our DFT code often warns that a k-mesh, which is shifted off Γ, lacks the crystal's symmetry. For 107 bulk crystals with that warning, the HSE06 gaps were within 0.1 eV of VASP's. Its effect on the slabs is untested.", "warnings": ["Pb₂ZrTiO₆ is a small ordered cell, which stands for a crystal whose mixed atoms are usually disordered. Its gap and band edges may differ from a random one's by a few tenths of an eV.", "Nothing tests how far the two crystals would react in time, or whether this interface could be grown. Other faces, endings or oxygen contents can give very different values."], "caution": "Some of these results are doubtful; see the notes after them.", "substrate": {"formula": "Pb2ZrTiO6", "space_group": "I4mm", "lattice_lengths_A": [5.683, 5.683, 8.287], "face": "(110)", "cells_in_the_ending": 1, "outer_planes_before_relaxing": "ZrTiO₄, Pb₂O₂ at 2.0 Å", "on_the_relaxed_bare_face": "each element's outermost atom lies at a depth of 0.0 Å for O, 0.3 Å for Zr, 0.3 Å for Ti and 1.7 Å for Pb", "hse06_gap_eV": 3.11, "r2scan_rvv10_gap_without_spin_orbit_coupling_eV": 2.58, "spin_orbit_coupling_included": true, "bare_ionisation_energy_eV": 5.96, "bare_electron_affinity_eV": 2.84}, "film": {"formula": "TiSi2", "space_group": "Fddd", "lattice_lengths_A": [4.777, 8.226, 8.508], "face": "(001)", "cells_in_the_ending": 1, "outer_planes_before_relaxing": "TiSi₂, TiSi₂ at 2.1 Å", "on_the_relaxed_bare_face": "each element's outermost atom lies at a depth of 0.0 Å for Si and 0.0 Å for Ti", "note": "The lattice lengths are the unstrained crystal's, and the bare levels the strained film's.", "bare_work_function_eV": 3.65}, "fit": "5 cells of TiSi₂(001) on 3 of Pb₂ZrTiO₆(110), with [010] along [001], in 99.9 Å² and 240 atoms; the film is strained by +0.9% and +0.7% in the plane and +0.0% along its normal", "values": {"electron_barrier_eV": 0.54, "hole_barrier_eV": 2.57, "work_of_separation_J_per_m2": 1.62, "shortest_distance_across_A": 1.74, "interface_dipole_eV": 0.27}, "standard_errors": {}, "definitions": {"electron_barrier_eV": "The substrate's conduction edge less the Fermi level.", "hole_barrier_eV": "The Fermi level less the substrate's valence edge.", "work_of_separation_J_per_m2": "The energy to part the interface into two relaxed slabs, with the film still strained.", "shortest_distance_across_A": "The shortest distance between an atom of the substrate and one of the film.", "interface_dipole_eV": "How far joining raises the film's levels against the substrate's, from where a common vacuum level puts them."}, "search": ["the learned potential PET-MAD, with D3's dispersion, relaxed 32 placings of 2 pairs of endings, and has a work of separation of 1.72 J/m² for this one", "Pb₂ZrTiO₆ ends, before relaxing and in one cell of its face, in ZrTiO₄, Pb₂O₂ at 2.0 Å", "TiSi₂ ends, before relaxing and in one cell of its face, in TiSi₂, TiSi₂ at 2.1 Å", "Pb₂ZrTiO₆'s indices are on its ordered cell's axes, and its (110) is the (100) face of its parent perovskite"], "other_endings": ["in the same DFT with Pb₂ZrTiO₆ ending in Pb₂O₂, ZrTiO₄ at 2.1 Å, which ranks 0.36 J/m² behind: electron barrier 0.48 eV, hole barrier 2.63 eV, dipole +0.69 eV and work of separation 1.28 J/m², with a bare ionisation energy of 5.60 eV for Pb₂ZrTiO₆ and Ti–O nearest across (its joined cell's furthest atom, of O, moved 1.13 Å)"], "bonding": "shortest distance across 1.74 Å (Si–O, the film's atom first); contacts within 1.17 times their covalent radii and 0.7 Å of both atoms' shortest: Si–O 1.0 per nm² at 1.74 Å, Ti–O 5.0 per nm² at 1.93–2.11 Å, Si–Ti 4.0 per nm² at 2.67–2.79 Å, Si–Zr 4.0 per nm² at 2.77–2.85 Å", "structure": {"cell_A": [[-5.949, 5.769, 0.0], [-5.418, -11.539, 0.0], [0.0, 0.0, 44.8]], "symbols": "O Pb Pb O Zr Ti O O O O O Pb Pb O Zr Ti O O O O O Pb Pb O Zr Ti O O O O O Pb Pb O Zr Ti O O O O O Pb Pb O Zr Ti O O O O O Pb Pb O Zr Ti O O O O O Pb Pb O Zr Ti O O O O O Pb Pb O Zr Ti O O O O O Pb Pb O Zr Ti O O O O O Pb Pb O Zr Ti O O O O O Pb Pb O Zr Ti O O O O O Pb Pb O Zr Ti O O O O O Pb Pb O Zr Ti O O O O O Pb Pb O Zr Ti O O O O O Pb Pb O Zr Ti O O O O Ti Si Si Ti Si Si Ti Si Si Ti Si Si Ti Si Si Ti Si Si Ti Si Si Ti Si Si Ti Si Si Ti Si Si Ti Si Si Ti Si Si Ti Si Si Ti Si Si Ti Si Si Ti Si Si Ti Si Si Ti Si Si Ti Si Si Ti Si Si Ti Si Si Ti Si Si Ti Si Si Ti Si Si Ti Si Si Ti Si Si Ti Si Si Ti Si Si Ti Si Si Ti Si Si", "substrate_atoms": 150, "positions_from_the_learned_potential_A": [[-6.74, 1.56, 6.87], [-1.5, -1.91, 6.97], [-4.3, -4.34, 6.9], [-3.88, -2.07, 7.0], [-7.05, 1.13, 8.86], [-4.12, -1.68, 8.82], [-2.16, -2.91, 8.92], [-5.62, -0.61, 8.76], [-2.78, -0.24, 8.79], [-4.97, -3.51, 8.96], [-3.85, -1.85, 10.83], [-4.16, -4.44, 10.98], [-1.41, -1.68, 10.92], [-6.83, 1.11, 10.95], [-4.09, -1.63, 12.91], [-7.05, 1.24, 12.91], [-5.49, -0.27, 12.91], [-2.42, -3.25, 12.91], [-5.32, -3.32, 12.91], [-2.44, -0.35, 12.91], [-6.85, 1.05, 14.86], [-1.35, -1.49, 14.92], [-4.15, -4.37, 14.92], [-3.88, -1.84, 14.98], [-7.06, 1.25, 16.93], [-4.08, -1.65, 16.93], [-2.52, -3.16, 16.93], [-5.39, -0.37, 16.93], [-2.52, -0.44, 16.93], [-5.24, -3.24, 16.93], [-3.88, -1.84, 18.88], [-4.15, -4.37, 18.94], [-1.35, -1.49, 18.94], [-6.85, 1.05, 19.0], [-4.08, -1.66, 20.95], [-7.04, 1.27, 20.95], [-5.49, -0.3, 20.95], [-2.41, -3.24, 20.93], [-5.37, -3.3, 20.97], [-2.42, -0.34, 20.96], [-6.85, 1.04, 22.9], [-1.36, -1.5, 22.89], [-4.09, -4.3, 23.09], [-3.84, -1.79, 23.02], [-7.06, 1.24, 25.0], [-4.05, -1.63, 25.12], [-2.87, -3.42, 25.24], [-5.15, 0.04, 25.18], [-2.48, -0.46, 24.73], [-5.44, -3.03, 24.64], [-6.39, -9.98, 6.87], [-7.09, -7.68, 6.97], [-4.48, 1.42, 6.9], [-4.06, 3.7, 7.0], [-1.28, 1.13, 8.86], [-4.3, 4.09, 8.82], [-7.76, -8.68, 8.92], [-5.8, 5.16, 8.76], [-8.38, -6.01, 8.79], [-5.14, 2.26, 8.96], [-9.45, -7.62, 10.83], [-4.34, 1.33, 10.98], [-7.01, -7.45, 10.92], [-6.47, -10.43, 10.95], [-4.26, 4.14, 12.91], [-1.28, 1.24, 12.91], [-5.67, 5.5, 12.91], [-2.59, 2.52, 12.91], [-5.5, 2.45, 12.91], [-8.03, -6.12, 12.91], [-1.08, 1.05, 14.86], [-6.94, -7.26, 14.92], [-4.32, 1.39, 14.92], [-4.06, 3.93, 14.98], [-1.29, 1.25, 16.93], [-4.25, 4.12, 16.93], [-2.69, 2.61, 16.93], [-5.57, 5.4, 16.93], [-8.12, -6.21, 16.93], [-5.41, 2.53, 16.93], [-4.06, 3.93, 18.88], [-4.32, 1.39, 18.94], [-6.94, -7.26, 18.94], [-1.08, 1.05, 19.0], [-4.23, 4.09, 20.94], [-6.7, -10.28, 20.91], [-11.01, -6.02, 20.93], [-8.01, -9.02, 21.0], [-5.51, 2.48, 20.95], [-8.03, -6.13, 20.85], [-6.34, -10.48, 22.9], [-6.86, -7.2, 22.96], [-4.29, 1.2, 23.07], [-9.41, -7.19, 23.04], [-1.34, 1.22, 24.9], [-4.28, 3.99, 24.85], [-2.8, 2.52, 24.6], [-5.57, 5.39, 25.34], [-7.83, -6.43, 25.29], [-5.58, 2.72, 24.56], [-6.57, -4.21, 6.87], [-7.27, -1.91, 6.97], [-10.07, -4.34, 6.9], [-3.7, -7.84, 7.0], [-6.87, -4.64, 8.86], [-3.95, -7.45, 8.82], [-7.93, -2.91, 8.92], [-5.45, -6.38, 8.76], [-8.55, -0.24, 8.79], [-4.79, -9.28, 8.96], [-3.67, -7.62, 10.83], [-9.94, -4.44, 10.98], [-7.18, -1.68, 10.92], [-6.65, -4.66, 10.95], [-3.91, -7.4, 12.91], [-6.87, -4.53, 12.91], [-5.31, -6.04, 12.91], [-8.19, -3.25, 12.91], [-5.14, -9.09, 12.91], [-8.21, -0.35, 12.91], [-6.68, -4.72, 14.86], [-7.12, -1.49, 14.92], [-9.92, -4.37, 14.92], [-3.7, -7.61, 14.98], [-6.89, -4.52, 16.93], [-3.9, -7.42, 16.93], [-8.29, -3.16, 16.93], [-5.21, -6.14, 16.93], [-8.29, -0.44, 16.93], [-5.06, -9.01, 16.93], [-3.7, -7.61, 18.88], [-9.92, -4.37, 18.94], [-7.12, -1.49, 18.94], [-6.68, -4.72, 19.0], [-3.92, -7.39, 20.93], [-6.89, -4.53, 20.93], [-5.33, -6.05, 21.04], [-8.23, -3.28, 20.92], [-5.14, -9.1, 20.89], [-8.22, -0.36, 20.97], [-6.99, -4.76, 22.94], [-7.01, -1.46, 22.81], [-9.85, -4.54, 22.68], [-3.78, -7.84, 23.01], [-6.86, -4.46, 24.96], [-3.83, -7.26, 24.77], [-8.26, -3.01, 25.36], [-5.16, -6.03, 24.61], [-8.3, -0.39, 24.58], [-5.17, -8.81, 25.5], [-2.44, 0.18, 37.93], [-5.16, -10.46, 37.92], [-7.2, -8.8, 37.93], [-6.07, 5.37, 35.86], [-4.83, -9.25, 35.82], [-2.12, 1.52, 35.82], [-6.18, -9.64, 33.72], [-8.18, -7.68, 33.73], [-10.13, -5.82, 33.73], [-3.08, 2.48, 31.61], [-1.07, 0.53, 31.63], [-5.87, -8.24, 31.61], [-2.43, 0.15, 29.57], [-5.23, -10.58, 29.52], [-7.16, -8.64, 29.44], [-7.23, -7.11, 27.03], [-4.98, -9.28, 27.18], [-2.12, 1.46, 27.52], [-5.8, -3.29, 37.93], [-3.1, -2.39, 37.92], [-5.14, -0.72, 37.93], [-3.47, -3.86, 35.86], [-2.76, -1.17, 35.82], [-5.48, -1.94, 35.82], [-4.12, -1.56, 33.72], [-6.12, 0.39, 33.73], [-2.12, -3.51, 33.73], [-6.45, -0.98, 31.63], [-4.42, -2.94, 31.64], [-3.81, -0.19, 31.63], [-5.79, -3.29, 29.58], [-3.14, -2.51, 29.5], [-5.07, -0.64, 29.49], [-4.81, 0.62, 27.22], [-2.67, -1.21, 27.47], [-5.49, -1.98, 27.47], [-7.1, 1.33, 37.93], [-4.4, 2.23, 37.92], [-6.44, 3.89, 37.93], [-4.77, 0.75, 35.86], [-4.06, 3.44, 35.82], [-6.77, 2.68, 35.82], [-5.42, 3.06, 33.72], [-1.47, -0.76, 33.73], [-3.42, 1.1, 33.73], [-1.79, -2.14, 31.63], [-5.72, 1.68, 31.65], [-5.08, 4.43, 31.62], [-7.08, 1.32, 29.6], [-4.47, 2.01, 29.52], [-6.35, 4.0, 29.55], [-5.94, 5.32, 27.3], [-4.15, 3.25, 27.49], [-6.67, 2.68, 27.52], [-9.16, -6.75, 37.93], [-6.46, -5.85, 37.92], [-8.5, -4.19, 37.93], [-6.83, -7.33, 35.86], [-6.12, -4.64, 35.82], [-8.84, -5.4, 35.82], [-7.48, -5.02, 33.72], [-9.48, -3.07, 33.73], [-5.48, -6.98, 33.73], [-9.82, -4.43, 31.64], [-7.81, -6.4, 31.62], [-7.16, -3.64, 31.65], [-9.17, -6.74, 29.5], [-6.55, -6.0, 29.46], [-8.44, -3.99, 29.58], [-8.13, -2.7, 27.29], [-6.03, -4.64, 27.53], [-8.95, -5.11, 27.6], [-4.51, -7.9, 37.93], [-7.75, -1.23, 37.92], [-3.84, -5.34, 37.93], [-8.13, -2.71, 35.86], [-7.42, -0.02, 35.82], [-4.18, -6.55, 35.82], [-8.77, -0.41, 33.72], [-4.82, -4.22, 33.73], [-6.78, -2.36, 33.73], [-5.18, -5.59, 31.6], [-9.13, -1.77, 31.6], [-2.51, -4.81, 31.65], [-4.54, -7.91, 29.43], [-7.83, -1.35, 29.53], [-3.77, -5.17, 29.53], [-3.33, -3.79, 27.23], [-7.4, -0.04, 27.51], [-3.94, -6.41, 27.48]], "relaxed_positions_A": [[-6.74, 1.56, 6.87], [-1.5, -1.91, 6.97], [-4.3, -4.34, 6.9], [-3.88, -2.07, 7.0], [-7.05, 1.13, 8.86], [-4.12, -1.68, 8.82], [-2.16, -2.91, 8.92], [-5.62, -0.61, 8.76], [-2.78, -0.24, 8.79], [-4.97, -3.51, 8.96], [-3.85, -1.85, 10.83], [-4.16, -4.44, 10.98], [-1.41, -1.68, 10.92], [-6.83, 1.11, 10.95], [-4.09, -1.63, 12.91], [-7.05, 1.24, 12.91], [-5.49, -0.27, 12.91], [-2.42, -3.25, 12.91], [-5.32, -3.32, 12.91], [-2.44, -0.35, 12.91], [-6.85, 1.05, 14.86], [-1.35, -1.49, 14.92], [-4.15, -4.37, 14.92], [-3.88, -1.84, 14.98], [-7.06, 1.25, 16.93], [-4.08, -1.65, 16.93], [-2.52, -3.16, 16.93], [-5.39, -0.37, 16.93], [-2.52, -0.44, 16.93], [-5.24, -3.24, 16.93], [-3.88, -1.84, 18.88], [-4.15, -4.37, 18.94], [-1.35, -1.49, 18.94], [-6.85, 1.05, 19.0], [-4.08, -1.65, 20.98], [-7.03, 1.26, 20.98], [-5.49, -0.29, 20.95], [-2.42, -3.26, 20.94], [-5.39, -3.3, 20.97], [-2.4, -0.35, 20.95], [-6.87, 1.04, 22.91], [-1.39, -1.52, 22.93], [-4.05, -4.27, 23.14], [-3.84, -1.77, 23.03], [-7.04, 1.26, 25.05], [-4.03, -1.64, 25.2], [-2.88, -3.4, 25.23], [-5.15, 0.07, 25.18], [-2.44, -0.41, 24.73], [-5.48, -3.05, 24.64], [-6.39, -9.98, 6.87], [-7.09, -7.68, 6.97], [-4.48, 1.42, 6.9], [-4.06, 3.7, 7.0], [-1.28, 1.13, 8.86], [-4.3, 4.09, 8.82], [-7.76, -8.68, 8.92], [-5.8, 5.16, 8.76], [-8.38, -6.01, 8.79], [-5.14, 2.26, 8.96], [-9.45, -7.62, 10.83], [-4.34, 1.33, 10.98], [-7.01, -7.45, 10.92], [-6.47, -10.43, 10.95], [-4.26, 4.14, 12.91], [-1.28, 1.24, 12.91], [-5.67, 5.5, 12.91], [-2.59, 2.52, 12.91], [-5.5, 2.45, 12.91], [-8.03, -6.12, 12.91], [-1.08, 1.05, 14.86], [-6.94, -7.26, 14.92], [-4.32, 1.39, 14.92], [-4.06, 3.93, 14.98], [-1.29, 1.25, 16.93], [-4.25, 4.12, 16.93], [-2.69, 2.61, 16.93], [-5.57, 5.4, 16.93], [-8.12, -6.21, 16.93], [-5.41, 2.53, 16.93], [-4.06, 3.93, 18.88], [-4.32, 1.39, 18.94], [-6.94, -7.26, 18.94], [-1.08, 1.05, 19.0], [-4.24, 4.09, 20.94], [-6.69, -10.28, 20.92], [-10.99, -5.99, 20.91], [-8.0, -9.02, 20.99], [-5.52, 2.48, 20.93], [-8.02, -6.15, 20.82], [-6.33, -10.44, 22.89], [-6.86, -7.22, 22.89], [-4.3, 1.17, 23.15], [-9.38, -7.15, 23.03], [-1.31, 1.25, 24.85], [-4.23, 4.02, 24.85], [-2.8, 2.54, 24.62], [-5.54, 5.4, 25.39], [-7.86, -6.43, 25.36], [-5.55, 2.75, 24.6], [-6.57, -4.21, 6.87], [-7.27, -1.91, 6.97], [-10.07, -4.34, 6.9], [-3.7, -7.84, 7.0], [-6.87, -4.64, 8.86], [-3.95, -7.45, 8.82], [-7.93, -2.91, 8.92], [-5.45, -6.38, 8.76], [-8.55, -0.24, 8.79], [-4.79, -9.28, 8.96], [-3.67, -7.62, 10.83], [-9.94, -4.44, 10.98], [-7.18, -1.68, 10.92], [-6.65, -4.66, 10.95], [-3.91, -7.4, 12.91], [-6.87, -4.53, 12.91], [-5.31, -6.04, 12.91], [-8.19, -3.25, 12.91], [-5.14, -9.09, 12.91], [-8.21, -0.35, 12.91], [-6.68, -4.72, 14.86], [-7.12, -1.49, 14.92], [-9.92, -4.37, 14.92], [-3.7, -7.61, 14.98], [-6.89, -4.52, 16.93], [-3.9, -7.42, 16.93], [-8.29, -3.16, 16.93], [-5.21, -6.14, 16.93], [-8.29, -0.44, 16.93], [-5.06, -9.01, 16.93], [-3.7, -7.61, 18.88], [-9.92, -4.37, 18.94], [-7.12, -1.49, 18.94], [-6.68, -4.72, 19.0], [-3.91, -7.39, 20.94], [-6.88, -4.53, 20.93], [-5.34, -6.05, 21.05], [-8.26, -3.32, 20.9], [-5.15, -9.07, 20.86], [-8.21, -0.37, 20.95], [-7.05, -4.78, 22.92], [-7.03, -1.46, 22.9], [-9.8, -4.53, 22.65], [-3.74, -7.84, 23.0], [-6.87, -4.49, 24.93], [-3.86, -7.26, 24.79], [-8.27, -3.04, 25.39], [-5.18, -6.02, 24.6], [-8.32, -0.39, 24.65], [-5.17, -8.8, 25.56], [-2.43, 0.19, 38.03], [-5.15, -10.45, 38.03], [-7.19, -8.79, 38.03], [-6.05, 5.38, 35.96], [-4.81, -9.24, 35.92], [-2.11, 1.54, 35.92], [-6.17, -9.62, 33.82], [-8.17, -7.67, 33.83], [-10.12, -5.81, 33.83], [-3.06, 2.48, 31.69], [-1.05, 0.55, 31.71], [-5.86, -8.24, 31.69], [-2.41, 0.15, 29.63], [-5.2, -10.54, 29.57], [-7.13, -8.64, 29.5], [-7.2, -7.09, 27.11], [-4.95, -9.23, 27.23], [-2.14, 1.5, 27.54], [-5.79, -3.27, 38.03], [-3.09, -2.37, 38.03], [-5.13, -0.71, 38.03], [-3.46, -3.85, 35.96], [-2.75, -1.16, 35.92], [-5.47, -1.93, 35.92], [-4.11, -1.55, 33.82], [-6.11, 0.41, 33.83], [-2.11, -3.5, 33.83], [-6.43, -0.97, 31.7], [-4.41, -2.91, 31.72], [-3.79, -0.18, 31.72], [-5.78, -3.28, 29.64], [-3.13, -2.48, 29.53], [-5.07, -0.63, 29.52], [-4.79, 0.63, 27.18], [-2.7, -1.15, 27.46], [-5.45, -2.0, 27.47], [-7.09, 1.34, 38.03], [-4.39, 2.24, 38.03], [-6.42, 3.9, 38.03], [-4.76, 0.76, 35.96], [-4.05, 3.45, 35.92], [-6.76, 2.69, 35.92], [-5.4, 3.07, 33.82], [-1.45, -0.75, 33.83], [-3.41, 1.12, 33.83], [-1.78, -2.13, 31.71], [-5.72, 1.7, 31.75], [-5.08, 4.44, 31.71], [-7.08, 1.33, 29.69], [-4.46, 2.05, 29.59], [-6.35, 3.98, 29.58], [-5.95, 5.34, 27.29], [-4.12, 3.27, 27.53], [-6.65, 2.62, 27.53], [-9.15, -6.73, 38.03], [-6.45, -5.84, 38.03], [-8.48, -4.17, 38.03], [-6.82, -7.31, 35.96], [-6.11, -4.62, 35.92], [-8.82, -5.39, 35.92], [-7.47, -5.01, 33.82], [-9.46, -3.05, 33.83], [-5.47, -6.96, 33.83], [-9.8, -4.42, 31.72], [-7.81, -6.38, 31.7], [-7.14, -3.63, 31.74], [-9.16, -6.73, 29.57], [-6.55, -5.96, 29.52], [-8.42, -4.0, 29.63], [-8.12, -2.71, 27.28], [-6.02, -4.66, 27.56], [-8.97, -5.11, 27.64], [-4.49, -7.89, 38.03], [-7.74, -1.22, 38.03], [-3.83, -5.33, 38.03], [-8.11, -2.7, 35.96], [-7.41, -0.01, 35.92], [-4.17, -6.54, 35.92], [-8.76, -0.39, 33.82], [-4.81, -4.21, 33.83], [-6.76, -2.35, 33.83], [-5.16, -5.58, 31.68], [-9.11, -1.76, 31.69], [-2.5, -4.8, 31.74], [-4.52, -7.9, 29.51], [-7.8, -1.33, 29.57], [-3.76, -5.19, 29.56], [-3.35, -3.8, 27.22], [-7.4, 0.02, 27.53], [-3.99, -6.45, 27.46]], "largest_force_eV_per_A": 0.076}, "notes_on_the_results": {"warnings": ["The comparison with measurements had no search of the whole zone, and took every spin–orbit shift from r²SCAN, so it doesn't test how the edges of Pb₂ZrTiO₆ are found here."]}, "run_times": ["structure search with the learned potential PET-MAD and D3 (240 atoms): 762 s on 16 vCPUs (AMD EPYC).", "r²SCAN+rVV10 potentials and edges of a bulk crystal in our DFT code (10 atoms): 7 s on 16 vCPUs (AMD EPYC).", "HSE06 band edges of a bulk crystal in our DFT code (10 atoms): 39 s on 16 vCPUs (Intel Xeon).", "r²SCAN+rVV10 relaxation of a slab in our DFT code, 5 runs (90 to 240 atoms): 65 to 1,565 s each on 16 vCPUs (AMD EPYC, Intel Xeon).", "r²SCAN+rVV10 single point of a slab in our DFT code, 2 runs (240 atoms): 265 to 284 s each on 60 vCPUs (AMD EPYC).", "r²SCAN+rVV10 single point of a slab in our DFT code, 3 runs (90 to 150 atoms): 26 to 269 s each on 16 vCPUs (AMD EPYC, Intel Xeon).", "HSE06 band edges of Pb₂ZrTiO₆, at listed points and over the zone, in our DFT code (10 atoms): 21 s on 16 vCPUs (AMD EPYC).", "HSE06 band edges of Pb₂ZrTiO₆ over the zone, without and with spin–orbit coupling, each started from r²SCAN, in our DFT code (10 atoms): 351 s on 16 vCPUs (Intel Xeon)."]}